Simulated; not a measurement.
{"property": "ideal tensile strength", "host": "Cu3Sn", "host_structure": "D0a", "load": "tension along [1 0 0]", "series": ["Ideal strengths of D0a Cu3Sn", "The ideal strength of D0a crystals in tension along [1 0 0]"], "definition": "The crystal is stretched along [1 0 0], which is z, with its atoms and the other five stresses relaxed. The x axis is along [0 1 0]. The ideal strength is the first peak of the true stress against the engineering strain, along a path that keeps the cell's periodicity and the symmetry that the load leaves. It is an upper bound for a crystal with no defects, and real ones usually fail far below it.", "method": "r²SCAN, PBEsol and RPBE each relaxed the crystal and followed its own path, in VASP 6.6.1 (a patched build), in a cell of 8 atoms with 864 k-points and Methfessel–Paxton smearing of 0.2 eV. All values are from plane waves to 600 eV and the PAW datasets Cu_GW and Sn_d_GW. Stresses were corrected for the basis's Pulay stress. An optimiser of ours relaxed whatever the load's symmetry leaves free, until what was left should change the stress by about 1% or 0.02 GPa, though a point, even the peak, can be some 6% high where the crystal is about to give way. The highest point was then nudged, within that symmetry, and relaxed again more tightly. A fall of under 2% or 0.12 GPa isn't counted as a peak. The peak is the highest calculated point, so its strain can be off by half a step, and its stress can be about 2% low. The runs had no spin. r²SCAN's path was tested near its highest stress, and further back if it was unstable there. The test took the phonons by finite displacements (Phonopy), at the 4 wavevectors of a supercell of 32 atoms with 108 k-points, and long waves in every direction from the elastic constants under that stress. It misses instabilities at other wavevectors, and any that has healed by that strain. Wavevectors are in the conventional cell's reciprocal vectors. There is no spin–orbit coupling, zero-point motion or temperature.", "known_errors": "On the cases calculated so far, the main method missed its check against published measurements, most of them taken from abstracts or at second hand: the limit in tension should be at least the strength of the best whiskers, nanowires and sheets, and was 2.4 times that at the median of 31 axes. But it was over 10% below in 5, mostly fcc metals along [1 1 0], whose measurements are themselves doubtful. Over all, the order was right in 84% of the pairs whose measurements differ by over 30%. In a sample of cases, a finer k-mesh with less smearing moved most peaks by under 1%, but several metals' by up to 7%. Where a curve pauses, the mesh can also decide whether that pause counts as the first peak, and so change the value severalfold. Single points in a second code, our DFT code, on the same structures gave most peak stresses within 2%, and all over 1 GPa within 6%. A metal's first slope is less certain than its peak. ", "peak_stress_GPa": {"r2SCAN": 5.92, "PBEsol": 6.16, "RPBE": 4.92}, "agreement": "The methods span 1.24 GPa, or 22% of their mean size.", "strain_at_the_peak_percent": {"r2SCAN": 10.0, "PBEsol": 10.0, "RPBE": 10.0}, "how_the_path_ends": {"r2SCAN, PBEsol and RPBE": "The stress passes through a smooth peak."}, "earlier_instability": "In r²SCAN no tested phonon or long wave is clearly unstable at a strain of 8.8%, where the stress is 96% of its highest.", "peak_stress_over_modulus_under_this_load_r2SCAN": 0.046, "unstrained_crystal": {"space_group": "Pmmn (59)", "conventional_cell_to_which_the_indices_refer": {"r2SCAN": {"a_ang": 5.471, "b_ang": 4.285, "c_ang": 4.781}, "PBEsol": {"a_ang": 5.437, "b_ang": 4.263, "c_ang": 4.765}, "RPBE": {"a_ang": 5.606, "b_ang": 4.384, "c_ang": 4.918}}, "modulus_under_this_load_from_the_elastic_constants_r2SCAN_GPa": 128, "the_same_from_a_parabola_through_the_path's_first_three_points_r2SCAN_GPa": 123, "structure_r2SCAN": {"cell_ang": [[4.285, 0.0, 0.0], [0.0, 0.0, 5.471], [0.0, -4.781, 0.0]], "atoms_ang": ["Cu 2.142 -3.351 0.000", "Cu 0.000 -1.430 2.735", "Cu 0.000 -4.040 1.351", "Cu 0.000 -4.040 4.120", "Cu 2.142 -0.742 1.385", "Cu 2.142 -0.742 4.086", "Sn 0.000 -1.635 0.000", "Sn 2.142 -3.146 2.735"]}}, "path_r2SCAN": {"columns": ["strain_percent", "stress_GPa", "energy_meV_per_atom", "volume_change_percent", "strain_along_x_percent", "strain_along_y_percent", "the_Cu–Cu_bond_that_stretches_most_ang"], "rows": ["0.0 | 0.0 | 0.0 | 0.0 | 0.0 | 0.0 | 2.769", "1.0 | 1.13 | 0.5 | 0.4 | -0.2 | -0.4 | 2.802", "2.5 | 2.43 | 2.8 | 0.8 | -0.6 | -1.0 | 2.853", "5.0 | 4.24 | 10.0 | 1.6 | -1.2 | -2.0 | 2.938", "7.5 | 5.19 | 19.8 | 2.2 | -2.0 | -3.0 | 3.035", "8.8 | 5.7 | 25.4 | 2.6 | -2.3 | -3.4 | 3.078", "10.0 | 5.92 | 31.5 | 2.8 | -2.5 | -4.2 | 3.109", "10.6 | 5.78 | 34.5 | 2.8 | -2.4 | -4.8 | 3.114", "11.2 | 5.52 | 37.4 | 2.7 | -2.4 | -5.5 | 3.121", "12.5 | 5.23 | 42.8 | 2.5 | -2.3 | -6.7 | 3.134"]}, "tests_of_stability_r2SCAN": {"columns": ["strain_percent", "lowest_phonon", "stiffness_of_the_softest_long_wave_GPa"], "rows": ["8.8 | 0.70 THz at q = (0.5, 0.5, 0) | 14.4"]}, "path_PBEsol_strain_percent_and_stress_GPa": "0.0 -0.03; 1.0 1.15; 2.5 2.55; 5.0 4.36; 7.5 5.41; 8.8 5.94; 10.0 6.16; 10.6 6.05; 11.2 5.82; 12.5 5.55", "path_RPBE_strain_percent_and_stress_GPa": "0.0 -0.03; 1.0 0.82; 2.5 1.92; 5.0 3.31; 7.5 4.23; 8.8 4.65; 10.0 4.92; 11.2 4.74; 12.5 4.4", "at_the_highest_stress_r2SCAN": {"space_group": "Pmmn (59)", "stresses_xx_yy_zz_yz_xz_xy_GPa_tension_positive": [-0.03, -0.01, 5.92, 0.0, 0.0, 0.0], "bonds_in_the_cell_with_their_lengths_unstrained_and_here_ang": ["2 Cu–Cu: 2.77 to 3.11", "4 Cu–Sn: 2.74 to 3.01", "2 Cu–Cu: 2.70 to 2.91", "4 Cu–Cu: 2.58 to 2.61", "8 Cu–Sn: 2.70 to 2.71", "8 Cu–Cu: 2.62 to 2.61", "4 Cu–Cu: 2.95 to 2.93", "4 Cu–Sn: 2.76 to 2.74", "4 Cu–Sn: 2.74 to 2.71", "4 Cu–Cu: 2.61 to 2.58", "4 Cu–Sn: 2.73 to 2.69"], "structure": {"cell_ang": [[4.177, 0.0, 0.0], [0.0, 0.0, 6.018], [0.0, -4.583, 0.0]], "atoms_ang": ["Cu 2.088 -3.240 0.000", "Cu 0.000 -1.342 3.009", "Cu 0.000 -3.830 1.454", "Cu 0.000 -3.830 4.564", "Cu 2.088 -0.752 1.555", "Cu 2.088 -0.752 4.463", "Sn 0.000 -1.508 0.000", "Sn 2.088 -3.075 3.009"]}}, "run_times": ["r²SCAN relaxation of the crystal, in VASP (8 atoms): 1,254 s on 32 vCPUs (AMD EPYC).", "r²SCAN relaxations along the path, in VASP, 3 runs (8 atoms): 1,304 to 1,517 s each on 32 vCPUs (AMD EPYC).", "r²SCAN phonons and stiffness of the unstrained crystal, in VASP (32 atoms): 18,027 s on 32 vCPUs (AMD EPYC).", "r²SCAN phonons and stiffness of the strained crystal, in VASP (32 atoms): 32,036 s on 32 vCPUs (AMD EPYC).", "PBEsol relaxation of the crystal, in VASP (8 atoms): 217 s on 32 vCPUs (AMD EPYC).", "PBEsol relaxations along the path, in VASP, 2 runs (8 atoms): 745 to 1,299 s each on 32 vCPUs (AMD EPYC, Intel Xeon).", "RPBE relaxation of the crystal, in VASP (8 atoms): 342 s on 32 vCPUs (AMD EPYC).", "RPBE relaxations along the path, in VASP, 2 runs (8 atoms): 477 to 1,304 s each on 32 vCPUs (AMD EPYC, Intel Xeon)."]}